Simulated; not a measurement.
{"series": "Adsorption of the hydrides of C, N, O and F on bare hexagonal La₂O₃(0001)", "what_changes": "the element", "about": "These values are gathered from the members' own records, and the series may have further members that aren't given here. A pair of members is compared in the methods that have both. The methods disagree on it if two put it in opposite orders, each by more than any stated margin, and it's otherwise too close to tell if one is within that margin. Signs are counted likewise. A percentage is null where the mean size is within the margin. Agreement between methods doesn't show that they're right.", "quantities": [{"quantity": "adsorption energy, in eV", "methods_and_checks": ["Plane-wave PAW DFT, with one adsorbate in a periodic slab's cell. A learned potential proposed the poses, r²SCAN+rVV10 relaxed the best, and the other functionals took its lowest structure, which they relaxed again on metals and left as it was elsewhere, so another form may be lower in them. Each value is for the lowest structure found in which the adsorbate stays whole, counted from the clean slab and the free adsorbate, and is negative for binding. A member that reacted in every start, or in effect in its lowest structure, is missing. Reactions weren't searched for and no barrier was calculated, so a member with no remark on a lower product may be only metastable too. Members can also differ in their cell, as each one's coverage shows, and unlike surfaces in their slab's thickness and in how fully they're ended."], "members": [{"member": "CH4", "note": "0.8 per nm²; C partly bonded to the surface's La at 3.27 Å", "r²SCAN+rVV10": -0.21, "rev-vdW-DF2": -0.16, "RPBE-D3": -0.18, "HSE06-D3": -0.27, "ωB97M-V": -0.22}, {"member": "NH3", "note": "0.8 per nm²; N bonded to the surface's La at 2.71 Å", "r²SCAN+rVV10": -0.68, "rev-vdW-DF2": -0.62, "RPBE-D3": -0.56, "HSE06-D3": -0.7, "ωB97M-V": -0.69}, {"member": "H2O", "note": "0.8 per nm²; O bonded to the surface's La at 2.66 Å, hydrogen-bonded", "r²SCAN+rVV10": -0.7, "rev-vdW-DF2": -0.61, "RPBE-D3": -0.5, "HSE06-D3": -0.7, "ωB97M-V": -0.66}], "agreement": {"margin": 0.05, "all methods": {"on_each_member's_sign": {"agree": 3, "disagree": 0}, "on_each_pair's_order": {"agree": 2, "disagree": 0, "too_close_to_tell": 1}}, "rev-vdW-DF2 against r²SCAN+rVV10": {"on_each_member's_sign": {"agree": 3, "disagree": 0}, "on_each_pair's_order": {"agree": 2, "disagree": 0, "too_close_to_tell": 1}, "mean_difference": 0.0667, "mean_absolute_difference_as_percent_of_the_mean_size": 12.6, "mean_absolute_difference_in_changes_between_members_as_percent_of_their_mean_size": 8.2}, "RPBE-D3 against r²SCAN+rVV10": {"on_each_member's_sign": {"agree": 3, "disagree": 0}, "on_each_pair's_order": {"agree": 2, "disagree": 0, "too_close_to_tell": 1}, "mean_difference": 0.117, "mean_absolute_difference_as_percent_of_the_mean_size": 22.0, "mean_absolute_difference_in_changes_between_members_as_percent_of_their_mean_size": 34.7}, "HSE06-D3 against r²SCAN+rVV10": {"on_each_member's_sign": {"agree": 3, "disagree": 0}, "on_each_pair's_order": {"agree": 2, "disagree": 0, "too_close_to_tell": 1}, "mean_difference": -0.0267, "mean_absolute_difference_as_percent_of_the_mean_size": 5.0, "mean_absolute_difference_in_changes_between_members_as_percent_of_their_mean_size": 12.2}, "ωB97M-V against r²SCAN+rVV10": {"on_each_member's_sign": {"agree": 3, "disagree": 0}, "on_each_pair's_order": {"agree": 2, "disagree": 0, "too_close_to_tell": 1}, "mean_difference": 0.00667, "mean_absolute_difference_as_percent_of_the_mean_size": 3.8, "mean_absolute_difference_in_changes_between_members_as_percent_of_their_mean_size": 10.2}}}]}